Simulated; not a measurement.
{"what": "One Ar atom of 15 eV hits a rearranged form of amorphous Si₃N₄ with NH₂ and NH, along the normal, as an ion from a plasma would", "aimed_at": "a point 0.1 Å from the highest Si atom", "series": "Other records change one of the energy, the projectile, the angle, the aim and the surface.", "method": "Born–Oppenheimer dynamics on r²SCAN forces from plane-wave PAW DFT in VASP, at a cutoff of 400 eV, with the PAW files Si_GW, N_GW_new, H_GW and Ar_GW, the Γ point, Gaussian smearing of 0.08 eV and no dipole correction. Our script moved the atoms by velocity Verlet, with a varying time step. The slab was relaxed in r²SCAN, to forces of 0.04 eV/Å, and starts at rest, with no thermal or zero-point motion. The Ar arrives as a neutral atom with 15 eV far from the surface, and stands for an ion that has been neutralised on its way in. The atoms at the slab's back are on weak springs, with friction and a mass of at least 16 daltons, so that they take up the shock as a deep solid would. Atoms over 6.1 Å to the side of the first contact have a weaker friction, which takes up what would have spread sideways, unless the projectile has touched them or they're off their sites. Spin-polarised states are tried as atoms come loose. They're also tried every 70 steps while a bond is broken. If a trial's state is lower, and the atom or group that gains the moment is loose, that gets the difference back as motion, having been pulled back by too high a state. Otherwise the difference is lost. Whatever comes clear of the slab is taken out of the cell, and its energy is corrected for the rest of its way by calculating it and the slab apart. The run ends 60 fs after the last atom had 1 eV or was on its way out, or at a limit of time or steps. It goes on for up to 510 fs after the hardest collision while a halogen, or a projectile heavier than He, is driven in and most of the energy is potential, since it may then rebound. If a bond has changed, an atom other than H is over 2 Å from its place, or the slab has gained or lost an atom, it's then relaxed with its back held, which is a sudden quench.", "surface": "The slab was cut from a glass that learned NEP potentials quenched from the melt, and that r²SCAN+rVV10 relaxed to zero stress. Its lower part is held, and the cut bonds there are capped with H. The learned PET-MAD-S 1.6 annealed both the glass and the slab's top, and r²SCAN+rVV10 then chose among several forms. This is one patch of 1.2 nm² of one glass, whose sites differ from each other and from other patches'. Its top has tetrahedra that share an edge, which may be unusually reactive. All that, and any count in its name, describes the surface as it was first made. A further search with nothing added, on learned potentials and then in DFT, found a rearranged form, which is the start here. Its energy against the first, in eV a cell, is -0.89 in r²SCAN+rVV10, -1.07 in RPBE and -0.80 in rev-vdW-DF2. Back bonds broken: 3 Si–N. New ones: 2 Si–N. It has 2 more NH and 1 fewer NH₂. Pairs of tetrahedra that share an edge, which may be unusually reactive: 6, against 5 at first. A real surface needn't have this form. For this impact it was repeated sideways, to 2 times the area. The cell is Si₆₂N₉₂H₅₆, over 233 Å², and 10.2 Å thick. Here only 54 atoms count as its back, and the rest are free.", "known_errors": "This is one trajectory, and no yield or mean. The first collision changes smoothly with the aim and the energy, but what leaves and what damage stays can change wholly with a shift of a few tenths of an Å, as a real surface's vibrations would bring. The surface is undamaged, where one under a plasma is soon disordered. The electrons stay in their ground state, so an ion's neutralisation energy and any heating of the electrons are left out. Along the part of its path that lies no more than 1 Å outside the slab, Lindhard and Scharff's formula puts the projectile's loss to them at 0.5 eV (3% of its energy), which is only a rough guide for so slow an atom, and ignores the slab's gap, which should lessen it. The usual cells' sizes and frictions were tested with the learned potential NEP89 and a ZBL repulsion, on 780 impacts of Ar at 25 to 75 eV on 13 surfaces, against cells of about 800 to 1,500 atoms, which for the amorphous ones were wider but no deeper. The projectile's fate was the same in 97%, and the energy that it kept differed by a mean 0.4% of the impact's. Where either cell lost an atom off its top, both lost as many in about 70%. The counts of broken bonds differed by 28% of their mean. This sort of impact hasn't been checked against measurements.", "doubts": ["Some of these results are doubtful; see the notes after them."], "depths": "Depths count down from the host's top, which is the highest atom of its own elements in the slab at rest, outside any loose molecule, and are negative above that. Bonds are judged by distance.", "first_atoms_near_the_line_of_flight_in_r²SCAN": [{"atom": "H", "depth_Å": -0.73, "off_the_line_by_Å": 0.6, "bonded_to": "1 N", "its_shortest_bond_Å": 1.01, "Bader_charge_e": 0.49}, {"atom": "N", "depth_Å": 0.0, "off_the_line_by_Å": 0.66, "bonded_to": "1 Si and 2 H", "its_shortest_bond_Å": 1.01, "Bader_charge_e": -1.77}, {"atom": "H", "depth_Å": -0.02, "off_the_line_by_Å": 1.68, "bonded_to": "1 N", "its_shortest_bond_Å": 1.02, "Bader_charge_e": 0.53}, {"atom": "Si", "depth_Å": 1.51, "off_the_line_by_Å": 0.1, "bonded_to": "4 N", "its_shortest_bond_Å": 1.69, "Bader_charge_e": 3.07}], "outcome_in_r²SCAN": "The Ar is reflected, and keeps 3.01 eV (20.0% of its energy). Nothing else leaves within 252 fs. No bond is left broken or new.", "the_trajectory_in_r²SCAN": {"fs": 252, "steps": 188, "the_projectile's_greatest_depth_Å": -0.14, "its_closest_approaches_Å": {"H": 1.72, "N": 1.92, "Si": 2.43}, "what_came_clear": [{"what": "Ar", "through": "the top", "clear_after_fs": 192, "kinetic_energy_far_away_eV": 3.01, "degrees_from_the_normal": 38, "turned_by_degrees": 142, "cost_of_the_rest_of_its_way_when_taken_out_eV": 0.01}], "greatest_kinetic_energy_of_one_of_the_slab's_atoms_eV": {"Si": {"in_the_trajectory": 0.77, "from_a_head-on_collision_of_two_free_atoms": 14.54}, "N": {"in_the_trajectory": 6.52, "from_a_head-on_collision_of_two_free_atoms": 11.53}, "H": {"in_the_trajectory": 0.82, "from_a_head-on_collision_of_two_free_atoms": 1.44}}, "where_the_energy_is_at_the_end_eV": {"the_motion_of_all_that_left": 3.01, "the_motion_of_all_that_stayed": 4.02, "potential_energy": 4.84, "taken_up_by_friction": 3.63, "lost_by_the_total's_error": -0.5}, "some_steps": {"columns": ["fs", "the projectile's depth, Å", "its kinetic energy, eV", "its nearest atom, Å", "the slab's kinetic energy, eV", "the potential energy, eV"], "rows": [[1.3, -3.67, 15.01, "H 3.00", 0.0, -0.01], [8.8, -3.03, 14.95, "H 2.38", 0.0, 0.07], [16.3, -2.4, 14.13, "H 1.84", 0.05, 0.84], [24.8, -1.75, 10.01, "H 1.87", 1.33, 3.69], [29.0, -1.48, 7.22, "N 1.92", 2.74, 5.08], [36.1, -1.12, 4.32, "N 2.12", 7.06, 3.65], [51.3, -0.59, 2.78, "N 2.46", 6.62, 5.68], [76.0, -0.15, 0.4, "N 2.28", 4.42, 10.28], [111.7, -0.51, 1.13, "H 2.18", 5.75, 8.02], [134.9, -1.03, 2.0, "H 2.24", 6.15, 6.38], [170.3, -2.05, 3.01, "H 2.92", 5.05, 5.75], [186.9, -2.54, 3.02, "H 3.23", 4.41, 6.04], [228.3, null, null, null, 4.92, 4.52]]}}, "the_hardest_collision": {"about": "The step with the greatest force on the projectile, before anything had left. Its potential energy counts from the slab at rest and the projectile far away, and is a single point in each method on r²SCAN's structures.", "fs": 29.0, "depth_Å": -1.48, "nearest_atom": "N", "distance_Å": 1.92, "r²SCAN_force_eV_per_Å": 12.4, "the_projectile's_kinetic_energy_eV": 7.22, "potential_energy_eV": {"r²SCAN": 5.07, "r²SCAN+rVV10": 4.99, "PBEsol": 4.72, "RPBE": 5.35}, "the_methods'_spread": "0.63 eV, which is 4% of the impact's energy"}, "starting_structure": {"about": "36 atoms at and beneath the first contact, relaxed in r²SCAN. All places are in Cartesian Å, with x and y from the aim, and z from the host's top. The line of flight crosses x = y = 0 at z = -1.51.", "cell": [[-10.136, 10.854, 0.0], [-11.321, -10.854, 0.0], [0.0, 0.0, 24.2]], "r²SCAN_gap_on_these_k-points_eV": 4.22, "atoms": ["H 0.58 -0.17 0.73", "H 4.27 2.47 0.19", "H 1.14 1.23 0.02", "N 0.42 0.51 0.00", "H 3.62 3.94 -0.24", "N 3.70 2.96 -0.50", "H 3.55 -1.72 -0.78", "H -2.10 -1.49 -1.05", "H 1.62 4.81 -1.13", "H 3.09 -3.88 -1.33", "H 0.36 3.77 -1.36", "N -1.15 -1.44 -1.40", "N 3.35 -1.00 -1.45", "Si -0.09 -0.03 -1.51", "N 0.96 4.46 -1.81", "H -1.00 2.10 -2.11", "Si 4.18 2.64 -2.12", "H 0.01 -4.49 -2.41", "N -0.42 1.36 -2.50", "Si 4.49 -0.31 -2.51", "H -2.31 -0.06 -2.60", "N 0.77 -0.95 -2.66", "N -3.27 -0.33 -2.77", "Si -0.45 -2.13 -2.84", "Si 2.36 -1.18 -2.88", "N 0.24 -3.67 -2.98", "N -3.28 2.45 -3.13", "Si -4.21 1.06 -3.14", "N 2.73 2.57 -3.15", "Si 1.69 3.96 -3.30", "N 2.74 -2.64 -3.67", "N 3.28 0.00 -3.70", "H -2.51 2.29 -3.80", "Si -0.05 1.66 -4.17", "N -1.26 -1.92 -4.34", "N 1.21 0.83 -5.03"]}, "notes_on_the_results": {"doubts": ["The total energy rose by up to 0.50 eV (3% of the impact's energy)."]}, "run_times": ["r²SCAN relaxation in VASP (210 atoms): 3,428 s on 32 vCPUs (Intel Xeon).", "single points of a free atom or molecule in VASP, in several spin states (r²SCAN) (1 atoms): 32 s on 16 vCPUs (AMD EPYC).", "a leg of a r²SCAN trajectory in VASP, 3 runs (211 atoms): 4,095 to 7,290 s each on 32 vCPUs (AMD EPYC, Intel Xeon).", "single points in VASP (r²SCAN, r²SCAN+rVV10, PBEsol, RPBE), 2 runs (210 to 211 atoms): 425 to 478 s each on 32 vCPUs (AMD EPYC, Intel Xeon).", "single points of a free atom or molecule in VASP, in several spin states (r²SCAN, r²SCAN+rVV10, PBEsol, RPBE) (1 atoms): 54 s on 16 vCPUs (AMD EPYC).", "r²SCAN single point in VASP, with Bader's charges by critic2 (210 atoms): 296 s on 32 vCPUs (AMD EPYC)."]}